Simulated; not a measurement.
{"title": "Ordered monolayers of R–NH₂ (R = octadecyl) on bare Al(111)", "method": "Plane-wave PAW DFT in VASP 6.6.1, at 0 K with no vibrations. rev-vdW-DF2 relaxed the structures, and r²SCAN+rVV10, optB88-vdW and BEEF-vdW are single points on those. The three vdW-DFs use VASP's recommended PAW datasets at 500 eV, and r²SCAN+rVV10 harder ones at 600 eV. The single points have real-space projectors, a dipole correction and on a metal a finer mesh of k-points than the relaxations. Smearing is Gaussian, of 0.15 eV on a metal and otherwise 0.03, and energies are extrapolated to none. At each density, rigid molecules with extended chains were packed from random starts, the learned potential PET-MAD-S with D3 relaxed and varied the best of those, and DFT relaxed the lowest few. The free molecule is the lowest of up to four conformers, with its chain extended.", "known_errors": "This kind of calculation missed our marks against measured monolayers, each of which was compared at its measured density, or else at the one with the lowest energy per molecule. For 33 layers the change of work function was off by 0.5 to 0.6 eV (69 to 87%, by the functional), mostly too negative, which is about as poor as guessing one value. Only 8 of those were measured from a clean face, and there rev-vdW-DF2 was off by 0.4 eV (56%). The tilts of 22 were off by 23° (109%), mostly too large. The thicknesses of 13 were off by 18%, and the densities of 18 by 19%, both mostly too small. The energies are unchecked. A second, harder search of 55 random layers found a packing over 0.1 eV lower for 3 of them, by up to 0.3 eV (16%). It moved their changes of work function, which depend strongly on the packing, by about 0.14 eV (12%) on average, and by up to 1.6 eV. Finer k-points moved 16 layers' energies by at most 0.02 eV (0.3% on average). The layer is a perfect crystal with at most three molecules in its cell, on a flat face. So small a cell can space the heads unevenly, which overstates a layer's crowding. A real layer has disordered chains, domains and pinholes, and may rebuild the face, as thiolates do on Cu, Ag and Au by binding adatoms. The search started from the stated form of the head, with acidic protons free to move, so another form may be lower. No barrier to forming the layer, or to its falling apart, was calculated. The energies leave out the entropy that a gas loses on binding, and any solvent, so they don't by themselves say which density forms. ", "face": {"name": "bare Al(111)", "made": "The slab was cut from the bulk crystal, with 4 atomic layers. The lowest 2 are held at the bulk's places. It keeps the lattice constants of r²SCAN+rVV10, and was relaxed again in each layer's own cell.", "known_error": "This slab is thin: in single points with six more planes, three layers bound 0.05 to 0.14 eV (3 to 4%) more weakly, and their changes of work function were up to 0.1 eV (8%) more negative."}, "molecule": {"formula": "C₁₈H₃₉N", "smiles": "NCCCCCCCCCCCCCCCCCC", "R": "octadecyl"}, "equation": "R–NH₂ → RNH₂*", "notation": "* marks what is on the face, and a negative energy is downhill from the clean face and the gas. A tilt is from the face's normal, and the thickness runs from the clean face's highest atom to each molecule's highest, both other than H, and is averaged over the cell's molecules. The change of work function is that of the vacuum level over the face, against that under the slab.", "layers": [{"molecules_per_nm²": 4.84, "area_per_molecule_Å²": 20.7, "molecules_in_the_cell": 1, "k_points": "10×10", "energy_of_the_equation_per_molecule_eV": {"rev-vdW-DF2": -2.03, "r²SCAN+rVV10": -2.03, "optB88-vdW": -2.65, "BEEF-vdW": -1.4}, "energy_per_area_in_rev-vdW-DF2_eV_per_nm²": -9.8, "change_of_work_function_eV": {"rev-vdW-DF2": -2.65, "r²SCAN+rVV10": -2.9, "optB88-vdW": -2.63}, "work_function_of_the_clean_slab_eV": {"rev-vdW-DF2": 4.32, "r²SCAN+rVV10": 4.21, "optB88-vdW": 4.26, "BEEF-vdW": 4.32}, "tilt_of_each_tail_degrees": [34], "thickness_Å": 21.5, "gauche_bonds_within_the_cell's_tails": 0, "each_molecule's_bonds_to_the_face_Å": ["N–Al 2.16"], "packings_relaxed_with_the_potential": 62, "DFT's_other_packings_above_it_eV_per_molecule": [0.0, 0.02]}, {"molecules_per_nm²": 4.15, "area_per_molecule_Å²": 24.1, "molecules_in_the_cell": 2, "k_points": "4×9", "energy_of_the_equation_per_molecule_eV": {"rev-vdW-DF2": -2.12, "r²SCAN+rVV10": -2.12, "optB88-vdW": -2.73, "BEEF-vdW": -1.6}, "energy_per_area_in_rev-vdW-DF2_eV_per_nm²": -8.8, "change_of_work_function_eV": {"rev-vdW-DF2": -2.51, "r²SCAN+rVV10": -2.67, "optB88-vdW": -2.51}, "work_function_of_the_clean_slab_eV": {"rev-vdW-DF2": 4.25, "r²SCAN+rVV10": 4.15, "optB88-vdW": 4.21, "BEEF-vdW": 4.27}, "tilt_of_each_tail_degrees": [43, 44], "thickness_Å": 19.1, "gauche_bonds_within_the_cell's_tails": 0, "each_molecule's_bonds_to_the_face_Å": ["N–Al 2.16", "N–Al 2.13"], "packings_relaxed_with_the_potential": 80, "DFT's_other_packings_above_it_eV_per_molecule": [0.05, 0.13]}, {"molecules_per_nm²": 3.63, "area_per_molecule_Å²": 27.6, "molecules_in_the_cell": 1, "k_points": "8×8", "energy_of_the_equation_per_molecule_eV": {"rev-vdW-DF2": -2.19, "r²SCAN+rVV10": -2.17, "optB88-vdW": -2.78, "BEEF-vdW": -1.77}, "energy_per_area_in_rev-vdW-DF2_eV_per_nm²": -7.9, "change_of_work_function_eV": {"rev-vdW-DF2": -2.37, "r²SCAN+rVV10": -2.5, "optB88-vdW": -2.37}, "work_function_of_the_clean_slab_eV": {"rev-vdW-DF2": 4.28, "r²SCAN+rVV10": 4.17, "optB88-vdW": 4.22, "BEEF-vdW": 4.29}, "tilt_of_each_tail_degrees": [49], "thickness_Å": 17.3, "gauche_bonds_within_the_cell's_tails": 0, "each_molecule's_bonds_to_the_face_Å": ["N–Al 2.14"], "packings_relaxed_with_the_potential": 80, "DFT's_other_packings_above_it_eV_per_molecule": [0.01, 0.02]}], "between_the_densities": {"molecules_per_nm²_with_the_lowest_energy_per_molecule": {"rev-vdW-DF2": 3.63, "r²SCAN+rVV10": 3.63, "optB88-vdW": 3.63, "BEEF-vdW": 3.63}, "one_density_is_within_0.05_eV_of_the_lowest_in_every_method": true, "energy_of_each_added_molecule_eV": {"from 3.63 to 4.15 per nm²": {"rev-vdW-DF2": -1.7, "r²SCAN+rVV10": -1.8, "optB88-vdW": -2.4, "BEEF-vdW": -0.5}, "from 4.15 to 4.84 per nm²": {"rev-vdW-DF2": -1.4, "r²SCAN+rVV10": -1.5, "optB88-vdW": -2.2, "BEEF-vdW": -0.2}}, "note": "An added molecule's energy is a small difference between two layers, which magnifies their errors several times."}, "structure_of_one_layer": {"molecules_per_nm²": 4.84, "cell_Å": [[-4.23, -2.442, 0.0], [0.0, -4.885, 0.0], [0.0, 0.0, 54.0]], "atoms_Å": ["Al -2.82 -3.26 1.00 held", "Al -1.41 -4.07 3.30 held", "Al 0.00 0.03 5.78", "Al -2.83 -3.25 8.11", "Al -1.41 -0.81 1.00 held", "Al 0.00 -1.63 3.30 held", "Al -2.84 -4.89 5.76", "Al -1.42 -0.83 8.08", "Al 0.00 -3.26 1.00 held", "Al -2.82 -1.63 3.30 held", "Al -1.39 -2.45 5.78", "Al 0.00 -3.24 8.36", "N -4.36 -5.89 10.50", "C -3.28 -5.43 11.39", "C -3.31 -6.02 12.80", "C -2.07 -5.63 13.60", "C -1.98 -6.27 14.98", "C -0.70 -5.91 15.72", "C -0.57 -6.56 17.10", "C 0.73 -6.20 17.82", "C 0.87 -6.85 19.19", "C 2.17 -6.48 19.90", "C 2.32 -7.13 21.28", "C 3.62 -6.76 21.99", "C 3.76 -7.40 23.37", "C 5.06 -7.03 24.08", "C 5.20 -7.67 25.46", "C 6.49 -7.29 26.18", "C 6.63 -7.92 27.57", "C 7.93 -7.54 28.27", "C 8.05 -8.15 29.67", "H -4.47 -6.91 10.55", "H -5.27 -5.47 10.75", "H -3.30 -4.33 11.41", "H -2.33 -5.72 10.90", "H -4.23 -5.69 13.34", "H -3.37 -7.12 12.73", "H -2.02 -4.53 13.70", "H -1.17 -5.91 13.01", "H -2.05 -7.37 14.88", "H -2.86 -5.97 15.59", "H -0.64 -4.81 15.83", "H 0.17 -6.20 15.10", "H -0.63 -7.66 16.99", "H -1.43 -6.27 17.73", "H 0.79 -5.09 17.93", "H 1.59 -6.48 17.18", "H 0.01 -6.56 19.83", "H 0.81 -7.95 19.08", "H 3.03 -6.76 19.27", "H 2.23 -5.38 20.01", "H 1.46 -6.84 21.91", "H 2.26 -8.23 21.17", "H 4.48 -7.04 21.35", "H 3.67 -5.65 22.09", "H 3.70 -8.50 23.26", "H 2.90 -7.11 24.00", "H 5.12 -5.93 24.18", "H 5.92 -7.32 23.45", "H 5.14 -8.77 25.36", "H 4.33 -7.38 26.09", "H 7.36 -7.59 25.55", "H 6.55 -6.19 26.27", "H 6.56 -9.02 27.48", "H 5.77 -7.61 28.19", "H 8.79 -7.86 27.65", "H 8.00 -6.44 28.34", "H 8.00 -9.25 29.63", "H 7.24 -7.81 30.33", "H 9.01 -7.88 30.15"]}, "run_times": ["rev-vdW-DF2 relaxation of a molecule in VASP, with the learned potential PET-MAD-S choosing the steps, 2 runs (58 atoms): 467 to 495 s each on 32 vCPUs (AMD EPYC).", "single points of a molecule in VASP, in rev-vdW-DF2, optB88-vdW, BEEF-vdW (58 atoms): 461 s on 32 vCPUs (AMD EPYC).", "single points of a molecule in VASP, in r²SCAN+rVV10 (58 atoms): 605 s on 32 vCPUs (AMD EPYC).", "search over packings with the learned potential PET-MAD-S and D3, 2 runs (70 to 74 atoms): 268 to 346 s each on 16 vCPUs (AMD EPYC).", "rev-vdW-DF2 relaxation in VASP, with the learned potential PET-MAD-S choosing the steps, 10 runs (70 to 144 atoms): 799 to 5,718 s each on 32 vCPUs (AMD EPYC).", "rev-vdW-DF2 relaxation in VASP, with the learned potential PET-MAD-S choosing the steps, 7 runs (12 to 28 atoms): 429 to 1,500 s each on 16 vCPUs (AMD EPYC, Intel Xeon).", "single points in VASP, in rev-vdW-DF2, optB88-vdW, BEEF-vdW, 4 runs (70 to 144 atoms): 1,206 to 4,123 s each on 32 vCPUs (AMD EPYC, Intel Xeon).", "single points in VASP, in r²SCAN+rVV10, 6 runs (12 to 144 atoms): 1,015 to 4,076 s each on 32 vCPUs (AMD EPYC).", "single points in VASP, in rev-vdW-DF2, with spin, 3 runs (70 to 144 atoms): 515 to 1,022 s each on 32 vCPUs (AMD EPYC, Intel Xeon).", "single points in VASP, in rev-vdW-DF2, optB88-vdW, BEEF-vdW, 4 runs (12 to 28 atoms): 571 to 1,246 s each on 16 vCPUs (AMD EPYC).", "search over packings with the learned potential PET-MAD-S and D3 (144 atoms): 868 s on 32 vCPUs (AMD EPYC)."]}